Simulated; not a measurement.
{"formula": "Na4MgSi2Te6", "space_group": "C2", "property": "effective masses", "method": {"name": "r²SCAN+rVV10 without spin–orbit coupling or phonons, as the bare bands' conductivity masses, averaged over each edge's carriers at 300 K", "program": "The DFT code and BoltzTraP2 26.3.1", "known_error": "In our tests against HSE06 with spin–orbit coupling, r²SCAN's mean masses were 8% off for the electrons of 12 semiconductors and 13% off for the holes of nine, which were mostly too light."}, "notes": ["A carrier's mass is the harmonic mean over directions.", "The distance to the next band is the least at one k-point, among the states within 0.1 eV of the edge.", "Spin–orbit coupling on its heavy atoms can change the masses markedly.", "Coordinates of k are in the reciprocal axes of the conventional cell.", "The remaining notes are on the crystal's structure and ground state.", "The gap in r²SCAN+rVV10 is typically 20 to 30% too narrow, by our tests.", "With spin–orbit coupling a gap in r²SCAN+rVV10 is usually too narrow, so it needn't be nearer the real one than the gap without."], "values": {"electron_mass_mₑ": 0.7, "electron_masses_by_direction_mₑ": {"along b": 0.5, "at 14° from [101]": 0.52, "at 10° from [10−1]": 2.4}, "electron_density_of_states_mass_mₑ": 1.1, "effective_density_of_conduction_states_at_300_K_per_cm3": 3e+19, "conduction_bottom_at": "near k = (0.13, 0, 0.39)", "distance_to_the_next_conduction_band_eV": 0.55, "hole_mass_mₑ": 1.7, "hole_masses_by_direction_mₑ": {"along b": 1.0, "along c": 1.8, "normal to the bc plane": 5.1}, "hole_density_of_states_mass_mₑ": 3.7, "effective_density_of_valence_states_at_300_K_per_cm3": 1.8e+20, "valence_top_at": "near k = (0.4, 0, 0.33)", "distance_to_the_next_valence_band_eV": 0.01}, "structure": {"cell": {"a": 8.123, "b": 12.818, "c": 7.574, "beta": 107.07}, "sites": [["Na", "2a", 0, 0, 0], ["Na", "2a", 0, 0.3063, 0], ["Na", "2a", 0, 0.6277, 0], ["Na", "2b", 0, 0.4625, 0.5], ["Mg", "2b", 0, 0.8172, 0.5], ["Si", "4c", 0.1506, 0.1431, 0.5545], ["Te", "4c", 0.2268, 0.975, 0.7343], ["Te", "4c", 0.2373, 0.654, 0.7206], ["Te", "4c", 0.2357, 0.7994, 0.2498]], "relaxed_in": "r²SCAN+rVV10", "starting_structure": "a guess, made by putting other elements into another crystal's structure, and relaxing or resizing it with learned potentials"}, "ground_state": {"method": "r²SCAN+rVV10", "program": "dft", "energy_above_hull_meV_per_atom": 0, "magnetic_order": "none"}, "run_times": {"this_property": ["r²SCAN+rVV10 single point with band energies, 6 runs (13 atoms, 3×3×3 k-mesh): from 10 s (bands at 48 k-points) to 39 s (bands at 281 k-points) on 16 vCPUs, summing to 2.5 min.", "r²SCAN+rVV10 single point with band energies (13 atoms, 3×3×3 k-mesh, bands at 2 k-points): 16 s on 4 vCPUs (Intel Xeon).", "BoltzTraP2, band interpolation and Boltzmann transport (13 atoms, 6 bands, 769 irreducible k-points): 19 s on 4 vCPUs (Intel Xeon).", "Together these used 43 vCPU-minutes."]}}